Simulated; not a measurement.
{"material": "P-3m1 GeSb₄Te₇(0001) on P6₃mc InN(0001)A", "family": "junctions of semiconductors and insulators", "design": {"substrate": "InN", "film": "GeSb4Te7", "fit": 1}, "method": "Our DFT code. r²SCAN+rVV10 with PAW at 480 eV and a dipole correction, on two stoichiometric slabs that meet at one interface, in vacuum. A metal's slab is about 12 Å thick, and another's about 18 to 22 Å, or less in the densest crystals. The learned potential PET-MAD, with D3, thins the strained film, relaxes each slab's far face, and searches the placings of a few stored endings. It moves a magnetic metal, and some other magnets, only as a whole, and those thin as a usual metal does. For up to three pairs of endings, DFT then relaxes up to 6 Å on each side of the interface, with the rest of the film rigid, and the same atoms of each slab alone. The values are those of the pair with the highest work of separation less the cost of its two cuts, which is the potential's less what the bare slabs gain in DFT. Band edges are the unstrained bulk crystals' in HSE06, plus spin–orbit shifts from r²SCAN in VASP where an element is as heavy as Cu (in a magnet, only with Se, Br, Te or I). They are lined up by the atoms' potentials in each slab's middle, and followed to the interface along any field there. Where a metal's carriers enter r²SCAN's own bands, they are read just behind the relaxed atoms. The crystals were relaxed once beforehand in VASP's r²SCAN+rVV10, and PET-MAD ranked their faces.", "check_against_measurements": {"summary": "The valence offsets were compared with published measurements on 103 pairs, whatever face was measured, and the conduction offsets on 40, many of them derived from measured gaps. They were 0.91 and 0.93 eV off (root mean square). Half of the valence offsets were within 0.38 eV, but 19 missed by over 1 eV, and the worst by 3.9 eV. Sorted afterwards, those with a face that is said to be made neutral by a partly filled plane, or with a warning of a field, did no better than predicting no change, and those with a gap of over 6 eV were about 1.2 eV off. The work and the dipole are unchecked. About a fifth of the library was added after this comparison: most of its magnets, ordered alloys and semimetals, every crystal of over 24 atoms, and those with Pr, Nd or a noble gas.", "properties": {"valence offset": {"bar": "missed, with a mean error in a change of 0.92 eV, against a bar of 0.35 and 1.76 for predicting no change", "least_change_taken_as_resolved": "0.95 eV"}, "conduction offset": {"bar": "missed, with a mean error in a change of 0.70 eV, against a bar of 0.35 and 1.42 for predicting no change", "least_change_taken_as_resolved": "0.95 eV"}}}, "no_result": "The band edges of bulk GeSb₄Te₇ couldn't be calculated, so no DFT was run on the interface. The electrons did not reach self-consistency.", "run_times": ["structure search with the learned potential PET-MAD and D3 (100 atoms): 220 s on 16 vCPUs (AMD EPYC).", "r²SCAN+rVV10 potentials and edges of a bulk crystal in our DFT code, 2 runs (4 to 12 atoms): 4 to 17 s each on 16 vCPUs (AMD EPYC).", "HSE06 band edges of a bulk crystal in our DFT code, 2 runs (4 to 12 atoms): 6 to 36 s each on 16 vCPUs (AMD EPYC)."]}